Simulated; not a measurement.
{"material": "P-3m1 BaMg₂As₂(10-11) on P6₃22 SrTa₄O₁₁(11-22)", "family": "junctions of semiconductors and insulators", "design": {"substrate": "SrTa4O11", "film": "BaMg2As2", "fit": 1}, "method": "One abrupt interface between two stoichiometric slabs in vacuum, at 0 K, with the film strained to the substrate. Indices are on the axes of each space group's standard setting. Each crystal was relaxed beforehand in r²SCAN+rVV10 in VASP. The learned potential PET-MAD ranked its faces and endings, and with D3 chose the arrangement, and but for magnetic metals and some other magnets set the film's thinning and inner displacements and each slab's far face, which DFT holds as they are. r²SCAN+rVV10 in our DFT code (PAW, 480 eV, dipole correction) relaxed up to 6 Å on each side of the interface, and the same atoms of each slab alone, for up to three pairs of endings. The values are those of the pair with the highest work of separation less the cost of its two cuts, which is the potential's less what the bare slabs gain in DFT. Band edges are those of the unstrained bulk crystals in HSE06, plus any spin–orbit shift from r²SCAN in VASP, lined up by the atoms' potentials in each slab's middle, and followed to the interface along any field there.", "check_against_measurements": {"summary": "The valence offsets were compared with published measurements on 103 pairs, whatever face was measured, and the conduction offsets on 40, many of them derived from measured gaps. They were 0.91 and 0.93 eV off (root mean square). Half of the valence offsets were within 0.38 eV, but 19 missed by over 1 eV, and the worst by 3.9 eV. Sorted afterwards, those with a face that is said to be made neutral by a partly filled plane, or with a warning of a field, did no better than predicting no change, and those with a gap of over 6 eV were about 1.2 eV off. The work and the dipole are unchecked. About a fifth of the library was added after this comparison: most of its magnets, ordered alloys and semimetals, every crystal of over 24 atoms, and those with Pr, Nd or a noble gas.", "properties": {"valence offset": {"bar": "missed, with a mean error in a change of 0.92 eV, against a bar of 0.35 and 1.76 for predicting no change", "least_change_taken_as_resolved": "0.95 eV"}, "conduction offset": {"bar": "missed, with a mean error in a change of 0.70 eV, against a bar of 0.35 and 1.42 for predicting no change", "least_change_taken_as_resolved": "0.95 eV"}}}, "warnings": ["Only those faces of SrTa₄O₁₁ that have small cells were tried, so it may have one of lower energy.", "Nothing tests how far the two crystals would react in time, or whether this interface could be grown. Other faces, endings or oxygen contents can give very different values."], "caution": "Some of these results are doubtful; see the notes after them.", "substrate": {"formula": "SrTa4O11", "space_group": "P6_322", "lattice_lengths_A": [6.243, 6.243, 12.349], "face": "(11-22)", "cells_in_the_ending": 1, "outer_planes_before_relaxing": "O₂, O₂ at 0.4 Å, TaO₄ at 0.8 Å, Ta₂O at 1.2 Å (the cut goes through a plane of O₅, and leaves it partly filled, with O₂)", "on_the_relaxed_bare_face": "each element's outermost atom lies at a depth of 0.0 Å for O, 1.0 Å for Ta and 1.3 Å for Sr", "hse06_gap_eV": 4.91, "r2scan_rvv10_gap_without_spin_orbit_coupling_eV": 4.09, "spin_orbit_coupling_included": true, "bare_ionisation_energy_eV": 8.35, "bare_electron_affinity_eV": 3.44}, "film": {"formula": "BaMg2As2", "space_group": "P-3m1", "lattice_lengths_A": [4.468, 4.468, 7.729], "face": "(10-11)", "cells_in_the_ending": 1, "outer_planes_before_relaxing": "Mg, BaAs at 0.9 Å, As at 1.2 Å, Mg at 2.0 Å", "on_the_relaxed_bare_face": "each element's outermost atom lies at a depth of 0.0 Å for Mg, 0.4 Å for As and 0.6 Å for Ba", "note": "The lattice lengths are the unstrained crystal's, and the bare levels the strained film's.", "hse06_gap_eV": 1.57, "r2scan_rvv10_gap_without_spin_orbit_coupling_eV": 1.4, "spin_orbit_coupling_included": true, "bare_ionisation_energy_eV": 3.75, "bare_electron_affinity_eV": 2.18}, "fit": "4 cells of BaMg₂As₂(10-11) on 1 of SrTa₄O₁₁(11-22), with [01-1-1] along [1-100], in 149.6 Å² and 364 atoms; the film is strained by −1.1% and −2.0% in the plane and +0.8% along its normal", "values": {"valence_offset_eV": 3.94, "conduction_offset_eV": 0.61, "work_of_separation_J_per_m2": 0.88, "shortest_distance_across_A": 1.94, "interface_dipole_eV": -0.66, "alignment": "staggered (type II), with the lower conduction edge in SrTa₄O₁₁ and the higher valence edge in BaMg₂As₂"}, "standard_errors": {}, "definitions": {"valence_offset_eV": "The film's valence edge less the substrate's.", "conduction_offset_eV": "The film's conduction edge less the substrate's.", "work_of_separation_J_per_m2": "The energy to part the interface into two relaxed slabs, with the film still strained.", "shortest_distance_across_A": "The shortest distance between an atom of the substrate and one of the film.", "interface_dipole_eV": "How far joining raises the film's levels against the substrate's, from where a common vacuum level puts them."}, "search": ["the learned potential PET-MAD, with D3's dispersion, relaxed 64 placings of 2 pairs of endings, and has a work of separation of 0.98 J/m² for this one", "SrTa₄O₁₁ ends, before relaxing and in one cell of its face, in O₂, O₂ at 0.4 Å, TaO₄ at 0.8 Å, Ta₂O at 1.2 Å (the cut goes through a plane of O₅, and leaves it partly filled, with O₂)", "BaMg₂As₂ ends, before relaxing and in one cell of its face, in Mg, BaAs at 0.9 Å, As at 1.2 Å, Mg at 2.0 Å"], "other_endings": ["in the same DFT with SrTa₄O₁₁ ending in O, O₂ at 0.4 Å, O₂ at 0.8 Å, TaO₃ at 1.2 Å (the cut goes through a plane of TaO₅, and leaves it partly filled, with O), which ranks 0.08 J/m² behind: valence offset +4.17 eV, conduction offset +0.83 eV, dipole −1.06 eV and work of separation 0.89 J/m², with a bare ionisation energy of 8.98 eV for SrTa₄O₁₁ and Mg–O nearest across (its joined cell's furthest atom, of O, moved 2.79 Å; less sure, for a rearranged joined cell, a rearranged bare slab and the start of a reaction or of mixing)"], "bonding": "shortest distance across 1.94 Å (Mg–O, the film's atom first); contacts within 1.17 times their covalent radii and 0.7 Å of both atoms' shortest: Mg–O 3.3 per nm² at 1.94–2.24 Å, Ba–O 3.3 per nm² at 2.54–3.14 Å, As–Ta 2.0 per nm² at 2.59–3.33 Å, As–Sr 1.3 per nm² at 3.59–3.64 Å", "structure": {"cell_A": [[10.814, 0.0, 0.0], [0.0, 13.837, 0.0], [0.0, 0.0, 57.6]], "symbols": "O O O O O O O O Ta Ta Ta O O O Sr Sr Ta Ta O O O Ta Ta Ta O O O O O O O O O O O O O O O O Ta Ta Ta O O O Sr Sr Ta Ta O O O Ta Ta Ta O O O O O O O O O O O O O O O O Ta Ta Ta O O O Sr Sr Ta Ta O O O Ta Ta Ta O O O O O O O O O O O O O O O O Ta Ta Ta O O O Sr Sr Ta Ta O O O Ta Ta Ta O O O O O O O O O O O O O O O O Ta Ta Ta O O O Sr Sr Ta Ta O O O Ta Ta Ta O O O O O O O O O O O O O O O O Ta Ta Ta O O O Sr Sr Ta Ta O O O Ta Ta Ta O O O O O O O O O O O O O O O O Ta Ta Ta O O O Sr Sr Ta Ta O O O Ta Ta Ta O O O O O O O O Mg As Ba As Mg Mg As Ba As Mg Mg As Ba As Mg Mg As Ba As Mg Mg As Ba As Mg Mg As Ba As Mg Mg As Ba As Mg Mg As Ba As Mg Mg As Ba As Mg Mg As Ba As Mg Mg As Ba As Mg Mg As Ba As Mg Mg As Ba As Mg Mg As Ba As Mg Mg As Ba As Mg Mg As Ba As Mg Mg As Ba As Mg Mg As Ba As Mg Mg As Ba As Mg Mg As Ba As Mg Mg As Ba As Mg Mg As Ba As Mg Mg As Ba As Mg Mg As Ba As Mg Mg As Ba As Mg Mg As Ba As Mg Mg As Ba As Mg Mg As Ba As Mg", "substrate_atoms": 224, "positions_from_the_learned_potential_A": [[1.37, 1.08, 7.1], [7.37, 13.41, 7.19], [8.91, 1.84, 7.52], [5.07, 10.75, 7.5], [3.23, 12.97, 7.78], [7.29, 6.02, 7.89], [9.11, 8.12, 8.0], [1.43, 8.2, 7.97], [10.69, 1.39, 8.21], [3.09, 0.97, 8.26], [7.04, 1.03, 8.17], [3.02, 5.88, 8.22], [5.12, 1.24, 7.94], [0.28, 5.71, 8.44], [7.25, 11.32, 8.46], [8.86, 4.39, 8.61], [1.79, 4.56, 8.77], [3.87, 11.33, 8.68], [5.31, 7.78, 8.67], [0.22, 3.14, 8.72], [2.87, 2.95, 8.41], [7.36, 7.42, 9.0], [3.47, 7.61, 9.09], [10.75, 7.69, 8.88], [1.41, 0.74, 9.51], [9.72, 0.15, 9.32], [7.27, 2.64, 9.49], [3.32, 9.56, 9.33], [5.18, 12.03, 9.82], [7.09, 13.81, 9.79], [9.03, 6.63, 9.92], [2.34, 11.92, 10.09], [7.66, 9.3, 9.96], [1.69, 7.41, 10.27], [3.69, 0.58, 10.11], [10.42, 9.12, 10.24], [8.67, 11.66, 10.55], [2.02, 4.6, 10.58], [4.0, 6.78, 10.75], [6.68, 6.72, 10.73], [5.45, 13.62, 11.03], [9.01, 13.48, 11.02], [2.01, 13.47, 11.09], [8.5, 4.37, 11.12], [0.06, 13.33, 11.51], [5.73, 4.22, 11.44], [1.73, 9.82, 11.37], [3.62, 2.92, 11.5], [7.25, 2.94, 11.39], [8.92, 9.8, 11.31], [0.01, 6.24, 11.66], [5.7, 1.58, 11.55], [8.49, 1.4, 11.69], [1.91, 6.23, 11.87], [8.93, 6.18, 11.85], [5.43, 6.05, 12.05], [6.7, 12.92, 12.21], [4.02, 12.98, 12.16], [2.09, 1.17, 12.33], [8.78, 8.08, 12.28], [10.45, 10.66, 12.45], [1.82, 12.19, 12.68], [3.6, 5.27, 12.63], [7.74, 10.42, 12.85], [2.34, 7.77, 12.86], [7.21, 6.02, 13.05], [9.01, 12.93, 13.05], [5.07, 7.62, 13.17], [3.41, 10.15, 13.37], [7.41, 3.22, 13.4], [9.48, 5.29, 13.54], [1.33, 5.29, 13.54], [10.81, 12.15, 13.65], [3.47, 12.05, 13.85], [7.34, 12.05, 13.85], [3.07, 2.96, 13.92], [5.41, 11.86, 14.23], [0.34, 2.8, 14.23], [7.21, 8.39, 14.25], [9.01, 1.47, 14.25], [1.8, 1.47, 14.25], [3.6, 8.39, 14.25], [5.41, 4.92, 14.27], [0.34, 0.14, 14.27], [3.07, 13.82, 14.57], [7.34, 4.73, 14.65], [3.47, 4.73, 14.65], [10.81, 4.63, 14.85], [1.33, 11.49, 14.96], [9.48, 11.49, 14.96], [7.41, 13.56, 15.1], [3.41, 6.62, 15.13], [5.07, 9.16, 15.33], [7.21, 10.76, 15.45], [9.01, 3.84, 15.45], [2.34, 9.01, 15.64], [7.74, 6.36, 15.65], [1.8, 4.61, 15.84], [3.6, 11.53, 15.84], [10.48, 6.21, 15.95], [8.81, 8.74, 16.16], [2.0, 1.81, 16.19], [4.07, 3.88, 16.33], [6.74, 3.88, 16.33], [5.41, 10.74, 16.43], [8.88, 10.64, 16.64], [1.94, 10.64, 16.64], [8.48, 1.55, 16.71], [10.81, 10.45, 17.02], [5.74, 1.39, 17.02], [1.8, 6.98, 17.04], [3.6, 0.06, 17.04], [7.21, 0.06, 17.04], [9.01, 6.98, 17.04], [10.81, 3.51, 17.05], [5.74, 12.57, 17.05], [8.48, 12.41, 17.36], [1.94, 3.32, 17.43], [8.88, 3.32, 17.43], [5.41, 3.22, 17.64], [6.74, 10.08, 17.74], [4.07, 10.08, 17.74], [2.0, 12.15, 17.88], [8.81, 5.22, 17.91], [10.48, 7.75, 18.12], [1.8, 9.35, 18.24], [3.6, 2.44, 18.24], [7.74, 7.6, 18.42], [2.34, 4.95, 18.43], [7.21, 3.2, 18.62], [9.01, 10.12, 18.62], [5.07, 4.8, 18.74], [3.41, 7.34, 18.94], [7.41, 0.4, 18.98], [9.48, 2.47, 19.11], [1.33, 2.47, 19.11], [10.81, 9.34, 19.22], [3.47, 9.23, 19.43], [7.34, 9.23, 19.43], [3.07, 0.14, 19.5], [5.41, 9.04, 19.8], [0.34, 13.82, 19.8], [7.21, 5.57, 19.82], [9.01, 12.49, 19.82], [1.8, 12.49, 19.82], [3.6, 5.57, 19.82], [0.34, 11.16, 19.84], [5.41, 2.1, 19.84], [3.07, 11.01, 20.15], [7.34, 1.91, 20.22], [3.47, 1.91, 20.22], [10.81, 1.81, 20.42], [1.33, 8.67, 20.53], [9.48, 8.67, 20.53], [7.41, 10.74, 20.67], [3.41, 3.81, 20.7], [5.07, 6.35, 20.9], [7.21, 7.95, 21.02], [9.01, 1.03, 21.02], [2.29, 6.19, 21.19], [7.71, 3.52, 21.31], [1.81, 1.78, 21.43], [3.59, 8.77, 21.42], [10.39, 3.37, 21.59], [8.74, 5.88, 21.88], [2.11, 12.84, 21.76], [4.07, 0.98, 21.9], [6.78, 0.99, 21.89], [5.38, 7.98, 21.9], [8.99, 7.79, 22.23], [1.96, 7.78, 22.2], [8.49, 12.54, 22.34], [0.04, 7.77, 22.49], [5.73, 12.35, 22.52], [1.76, 4.11, 22.6], [3.58, 11.08, 22.65], [7.26, 10.98, 22.63], [8.98, 4.11, 22.72], [5.73, 9.76, 22.63], [10.76, 0.78, 22.58], [8.51, 9.51, 23.0], [1.85, 0.43, 23.04], [8.82, 0.51, 22.96], [5.38, 0.28, 23.05], [6.68, 7.36, 23.3], [3.96, 7.3, 23.25], [2.03, 9.38, 23.65], [8.68, 2.36, 23.59], [10.48, 4.79, 23.8], [1.73, 6.49, 23.73], [3.75, 13.36, 24.12], [7.74, 4.7, 24.34], [2.28, 2.0, 24.09], [7.11, 0.22, 24.17], [9.12, 7.12, 24.27], [5.23, 1.99, 24.17], [3.42, 4.43, 24.42], [7.39, 11.25, 24.53], [9.43, 13.6, 24.77], [1.04, 13.1, 24.25], [0.04, 6.26, 25.08], [3.41, 6.34, 24.91], [7.12, 6.44, 24.85], [3.2, 11.03, 25.84], [5.3, 6.15, 25.34], [0.41, 10.9, 25.65], [7.19, 2.6, 25.67], [8.96, 9.46, 25.55], [1.86, 9.46, 25.5], [3.86, 2.65, 25.21], [0.41, 8.2, 25.66], [5.67, 12.63, 26.13], [3.2, 8.18, 25.89], [7.61, 12.89, 25.69], [3.77, 12.89, 26.18], [0.08, 12.72, 25.88], [1.89, 5.9, 26.03], [10.14, 5.41, 26.46], [7.53, 7.51, 26.3], [3.63, 1.06, 26.31], [5.0, 3.52, 26.37], [9.07, 11.89, 26.56], [7.68, 0.51, 26.81], [1.8, 13.21, 26.58], [6.86, 8.05, 50.5], [6.53, 5.54, 50.07], [9.85, 5.76, 49.94], [4.96, 9.51, 49.58], [4.6, 7.02, 48.72], [6.88, 5.27, 47.4], [9.26, 6.21, 46.62], [9.84, 3.0, 46.34], [5.01, 6.7, 46.1], [7.38, 7.64, 45.35], [9.61, 5.94, 43.9], [9.28, 3.43, 43.08], [4.45, 7.14, 42.88], [7.72, 7.39, 42.67], [7.38, 4.88, 41.86], [9.62, 3.17, 40.41], [3.87, 7.58, 39.6], [7.15, 7.83, 39.39], [7.73, 4.62, 39.19], [10.09, 5.56, 38.37], [4.21, 7.32, 36.92], [6.58, 8.27, 36.11], [7.16, 5.06, 35.91], [10.43, 5.31, 35.7], [4.69, 9.71, 34.89], [6.92, 8.01, 33.44], [6.57, 5.5, 32.78], [9.88, 5.75, 32.49], [5.01, 9.46, 32.25], [4.65, 6.95, 31.45], [6.9, 5.23, 30.18], [9.23, 6.21, 29.5], [4.42, 9.74, 28.26], [4.98, 6.65, 28.9], [7.36, 7.49, 28.23], [4.16, 4.59, 50.5], [3.82, 2.08, 50.07], [7.15, 2.3, 49.94], [2.26, 6.05, 49.58], [1.89, 3.56, 48.72], [4.18, 1.81, 47.4], [6.56, 2.75, 46.62], [7.13, 13.38, 46.34], [2.31, 3.24, 46.1], [4.68, 4.19, 45.35], [6.91, 2.48, 43.9], [6.57, 13.81, 43.08], [1.74, 3.68, 42.88], [5.02, 3.93, 42.67], [4.68, 1.42, 41.86], [6.91, 13.55, 40.41], [1.17, 4.12, 39.6], [4.45, 4.37, 39.39], [5.02, 1.16, 39.19], [7.39, 2.11, 38.37], [1.51, 3.86, 36.92], [3.88, 4.81, 36.11], [4.45, 1.6, 35.91], [7.73, 1.85, 35.7], [1.98, 6.25, 34.89], [4.22, 4.55, 33.44], [3.89, 2.0, 32.65], [7.18, 2.31, 32.45], [2.31, 5.99, 32.24], [1.98, 3.5, 31.39], [4.27, 1.82, 29.99], [6.68, 2.77, 29.3], [1.59, 6.45, 28.52], [2.36, 3.26, 28.79], [4.77, 4.2, 28.17], [1.46, 1.13, 50.5], [1.12, 12.46, 50.07], [4.44, 12.68, 49.94], [10.37, 2.59, 49.58], [10.0, 0.1, 48.72], [1.48, 12.19, 47.4], [3.86, 13.13, 46.62], [4.43, 9.92, 46.34], [10.42, 13.62, 46.1], [1.97, 0.73, 45.35], [4.21, 12.86, 43.9], [3.87, 10.35, 43.08], [9.85, 0.22, 42.88], [2.32, 0.47, 42.67], [1.98, 11.79, 41.86], [4.21, 10.09, 40.41], [9.28, 0.66, 39.6], [1.75, 0.91, 39.39], [2.32, 11.54, 39.19], [4.68, 12.48, 38.37], [9.62, 0.4, 36.92], [1.17, 1.35, 36.11], [1.75, 11.98, 35.91], [5.03, 12.23, 35.7], [10.09, 2.8, 34.89], [1.51, 1.09, 33.44], [1.18, 12.42, 32.55], [4.44, 12.63, 32.32], [10.44, 2.54, 32.2], [10.12, 0.06, 31.37], [1.57, 12.15, 29.81], [3.93, 12.99, 28.93], [9.88, 3.22, 28.65], [10.51, 13.74, 28.61], [2.13, 0.88, 27.9], [9.57, 11.51, 50.5], [9.23, 9.0, 50.07], [1.74, 9.22, 49.94], [7.67, 12.97, 49.58], [7.3, 10.48, 48.72], [9.59, 8.73, 47.4], [1.15, 9.67, 46.62], [1.73, 6.46, 46.34], [7.72, 10.16, 46.1], [10.08, 11.1, 45.35], [1.5, 9.4, 43.9], [1.17, 6.89, 43.08], [7.15, 10.6, 42.88], [10.43, 10.85, 42.67], [10.09, 8.33, 41.86], [1.51, 6.63, 40.41], [6.58, 11.04, 39.6], [9.86, 11.29, 39.39], [10.43, 8.08, 39.19], [1.98, 9.02, 38.37], [6.92, 10.78, 36.92], [9.28, 11.73, 36.11], [9.86, 8.52, 35.91], [2.32, 8.77, 35.7], [7.39, 13.17, 34.89], [9.62, 11.47, 33.44], [9.31, 8.98, 32.7], [1.77, 9.19, 32.27], [7.76, 12.92, 32.25], [7.35, 10.37, 31.45], [9.62, 8.68, 30.03], [1.12, 9.7, 28.88], [7.11, 13.43, 29.1], [7.61, 10.06, 28.87], [9.8, 11.23, 28.39]], "relaxed_positions_A": [[1.37, 1.08, 7.1], [7.37, 13.41, 7.19], [8.91, 1.84, 7.52], [5.07, 10.75, 7.5], [3.23, 12.97, 7.78], [7.29, 6.02, 7.89], [9.11, 8.12, 8.0], [1.43, 8.2, 7.97], [10.69, 1.39, 8.21], [3.09, 0.97, 8.26], [7.04, 1.03, 8.17], [3.02, 5.88, 8.22], [5.12, 1.24, 7.94], [0.28, 5.71, 8.44], [7.25, 11.32, 8.46], [8.86, 4.39, 8.61], [1.79, 4.56, 8.77], [3.87, 11.33, 8.68], [5.31, 7.78, 8.67], [0.22, 3.14, 8.72], [2.87, 2.95, 8.41], [7.36, 7.42, 9.0], [3.47, 7.61, 9.09], [10.75, 7.69, 8.88], [1.41, 0.74, 9.51], [9.72, 0.15, 9.32], [7.27, 2.64, 9.49], [3.32, 9.56, 9.33], [5.18, 12.03, 9.82], [7.09, 13.81, 9.79], [9.03, 6.63, 9.92], [2.34, 11.92, 10.09], [7.66, 9.3, 9.96], [1.69, 7.41, 10.27], [3.69, 0.58, 10.11], [10.42, 9.12, 10.24], [8.67, 11.66, 10.55], [2.02, 4.6, 10.58], [4.0, 6.78, 10.75], [6.68, 6.72, 10.73], [5.45, 13.62, 11.03], [9.01, 13.48, 11.02], [2.01, 13.47, 11.09], [8.5, 4.37, 11.12], [0.06, 13.33, 11.51], [5.73, 4.22, 11.44], [1.73, 9.82, 11.37], [3.62, 2.92, 11.5], [7.25, 2.94, 11.39], [8.92, 9.8, 11.31], [0.01, 6.24, 11.66], [5.7, 1.58, 11.55], [8.49, 1.4, 11.69], [1.91, 6.23, 11.87], [8.93, 6.18, 11.85], [5.43, 6.05, 12.05], [6.7, 12.92, 12.21], [4.02, 12.98, 12.16], [2.09, 1.17, 12.33], [8.78, 8.08, 12.28], [10.45, 10.66, 12.45], [1.82, 12.19, 12.68], [3.6, 5.27, 12.63], [7.74, 10.42, 12.85], [2.34, 7.77, 12.86], [7.21, 6.02, 13.05], [9.01, 12.93, 13.05], [5.07, 7.62, 13.17], [3.41, 10.15, 13.37], [7.41, 3.22, 13.4], [9.48, 5.29, 13.54], [1.33, 5.29, 13.54], [10.81, 12.15, 13.65], [3.47, 12.05, 13.85], [7.34, 12.05, 13.85], [3.07, 2.96, 13.92], [5.41, 11.86, 14.23], [0.34, 2.8, 14.23], [7.21, 8.39, 14.25], [9.01, 1.47, 14.25], [1.8, 1.47, 14.25], [3.6, 8.39, 14.25], [5.41, 4.92, 14.27], [0.34, 0.14, 14.27], [3.07, 13.82, 14.57], [7.34, 4.73, 14.65], [3.47, 4.73, 14.65], [10.81, 4.63, 14.85], [1.33, 11.49, 14.96], [9.48, 11.49, 14.96], [7.41, 13.56, 15.1], [3.41, 6.62, 15.13], [5.07, 9.16, 15.33], [7.21, 10.76, 15.45], [9.01, 3.84, 15.45], [2.34, 9.01, 15.64], [7.74, 6.36, 15.65], [1.8, 4.61, 15.84], [3.6, 11.53, 15.84], [10.48, 6.21, 15.95], [8.81, 8.74, 16.16], [2.0, 1.81, 16.19], [4.07, 3.88, 16.33], [6.74, 3.88, 16.33], [5.41, 10.74, 16.43], [8.88, 10.64, 16.64], [1.94, 10.64, 16.64], [8.48, 1.55, 16.71], [10.81, 10.45, 17.02], [5.74, 1.39, 17.02], [1.8, 6.98, 17.04], [3.6, 0.06, 17.04], [7.21, 0.06, 17.04], [9.01, 6.98, 17.04], [10.81, 3.51, 17.05], [5.74, 12.57, 17.05], [8.48, 12.41, 17.36], [1.94, 3.32, 17.43], [8.88, 3.32, 17.43], [5.41, 3.22, 17.64], [6.74, 10.08, 17.74], [4.07, 10.08, 17.74], [2.0, 12.15, 17.88], [8.81, 5.22, 17.91], [10.48, 7.75, 18.12], [1.8, 9.35, 18.24], [3.6, 2.44, 18.24], [7.74, 7.6, 18.42], [2.34, 4.95, 18.43], [7.21, 3.2, 18.62], [9.01, 10.12, 18.62], [5.07, 4.8, 18.74], [3.41, 7.34, 18.94], [7.41, 0.4, 18.98], [9.48, 2.47, 19.11], [1.33, 2.47, 19.11], [10.81, 9.34, 19.22], [3.47, 9.23, 19.43], [7.34, 9.23, 19.43], [3.07, 0.14, 19.5], [5.41, 9.04, 19.8], [0.34, 13.82, 19.8], [7.21, 5.57, 19.82], [9.01, 12.49, 19.82], [1.8, 12.49, 19.82], [3.6, 5.57, 19.82], [0.34, 11.16, 19.84], [5.41, 2.1, 19.84], [3.07, 11.01, 20.15], [7.34, 1.91, 20.22], [3.47, 1.91, 20.22], [10.81, 1.81, 20.42], [1.33, 8.67, 20.53], [9.48, 8.67, 20.53], [7.41, 10.74, 20.67], [3.41, 3.81, 20.7], [5.07, 6.35, 20.9], [7.21, 7.95, 21.02], [9.01, 1.03, 21.02], [2.31, 6.2, 21.19], [7.72, 3.52, 21.27], [1.82, 1.78, 21.42], [3.58, 8.77, 21.42], [10.4, 3.37, 21.57], [8.74, 5.88, 21.85], [2.11, 12.85, 21.73], [4.1, 1.02, 21.86], [6.79, 0.99, 21.88], [5.38, 7.98, 21.92], [8.98, 7.79, 22.25], [1.96, 7.79, 22.23], [8.49, 12.53, 22.33], [0.04, 7.76, 22.49], [5.73, 12.36, 22.52], [1.77, 4.1, 22.62], [3.57, 11.09, 22.72], [7.24, 11.01, 22.64], [8.99, 4.12, 22.71], [5.71, 9.77, 22.61], [10.76, 0.79, 22.55], [8.5, 9.52, 22.97], [1.87, 0.43, 23.04], [8.81, 0.52, 22.95], [5.34, 0.3, 23.09], [6.69, 7.36, 23.29], [3.97, 7.29, 23.25], [2.05, 9.33, 23.67], [8.68, 2.36, 23.56], [10.48, 4.79, 23.77], [1.75, 6.47, 23.72], [3.71, 13.39, 24.01], [7.74, 4.7, 24.28], [2.26, 1.99, 24.1], [7.09, 0.23, 24.17], [9.11, 7.13, 24.24], [5.19, 1.99, 24.19], [3.39, 4.42, 24.49], [7.37, 11.23, 24.53], [9.42, 13.62, 24.74], [1.01, 13.07, 24.18], [0.04, 6.24, 25.08], [3.39, 6.34, 24.94], [7.12, 6.43, 24.84], [3.18, 11.0, 25.89], [5.3, 6.14, 25.29], [0.4, 10.87, 25.56], [7.19, 2.59, 25.66], [8.94, 9.44, 25.54], [1.84, 9.45, 25.56], [3.84, 2.65, 25.29], [0.39, 8.18, 25.64], [5.66, 12.65, 26.09], [3.18, 8.13, 25.9], [7.58, 12.9, 25.69], [3.74, 12.86, 26.33], [0.05, 12.69, 25.81], [1.83, 5.88, 26.02], [10.07, 5.37, 26.41], [7.51, 7.52, 26.27], [3.65, 1.01, 26.32], [5.06, 3.5, 26.37], [9.08, 11.89, 26.5], [7.7, 0.5, 26.8], [1.77, 13.2, 26.5], [6.82, 8.06, 50.48], [6.49, 5.55, 50.05], [9.81, 5.77, 49.91], [4.92, 9.52, 49.56], [4.56, 7.03, 48.69], [6.84, 5.28, 47.37], [9.22, 6.22, 46.59], [9.8, 3.01, 46.32], [4.97, 6.71, 46.08], [7.34, 7.66, 45.32], [9.57, 5.96, 43.87], [9.24, 3.44, 43.06], [4.41, 7.15, 42.85], [7.68, 7.4, 42.65], [7.34, 4.89, 41.84], [9.58, 3.19, 40.38], [3.83, 7.59, 39.57], [7.11, 7.84, 39.37], [7.69, 4.63, 39.16], [10.05, 5.58, 38.35], [4.17, 7.33, 36.9], [6.54, 8.28, 36.09], [7.11, 5.07, 35.88], [10.39, 5.32, 35.67], [4.64, 9.73, 34.86], [6.88, 8.02, 33.41], [6.53, 5.51, 32.74], [9.85, 5.76, 32.47], [4.96, 9.47, 32.18], [4.62, 6.95, 31.42], [6.9, 5.24, 30.16], [9.23, 6.21, 29.42], [4.4, 9.68, 28.33], [4.97, 6.64, 28.84], [7.35, 7.5, 28.21], [4.12, 4.61, 50.48], [3.78, 2.09, 50.05], [7.1, 2.31, 49.91], [2.22, 6.06, 49.56], [1.85, 3.58, 48.69], [4.14, 1.82, 47.37], [6.52, 2.76, 46.59], [7.09, 13.39, 46.32], [2.27, 3.25, 46.08], [4.64, 4.2, 45.32], [6.87, 2.5, 43.87], [6.53, 13.82, 43.06], [1.7, 3.69, 42.85], [4.98, 3.94, 42.65], [4.64, 1.43, 41.84], [6.87, 13.56, 40.38], [1.13, 4.13, 39.57], [4.41, 4.38, 39.37], [4.98, 1.17, 39.16], [7.35, 2.12, 38.35], [1.47, 3.88, 36.9], [3.84, 4.82, 36.09], [4.41, 1.61, 35.88], [7.69, 1.86, 35.67], [1.94, 6.27, 34.86], [4.17, 4.57, 33.41], [3.84, 2.01, 32.59], [7.15, 2.32, 32.45], [2.27, 5.99, 32.17], [1.95, 3.5, 31.35], [4.26, 1.85, 29.96], [6.68, 2.76, 29.26], [1.59, 6.44, 28.57], [2.38, 3.24, 28.66], [4.79, 4.2, 28.16], [1.41, 1.15, 50.48], [1.08, 12.47, 50.05], [4.4, 12.69, 49.91], [10.33, 2.61, 49.56], [9.96, 0.12, 48.69], [1.44, 12.2, 47.37], [3.82, 13.14, 46.59], [4.39, 9.93, 46.32], [10.38, 13.63, 46.08], [1.93, 0.74, 45.32], [4.17, 12.87, 43.87], [3.83, 10.36, 43.06], [9.81, 0.23, 42.85], [2.28, 0.48, 42.65], [1.94, 11.81, 41.84], [4.17, 10.1, 40.38], [9.24, 0.67, 39.57], [1.7, 0.92, 39.37], [2.28, 11.55, 39.16], [4.64, 12.5, 38.35], [9.58, 0.42, 36.9], [1.13, 1.36, 36.09], [1.71, 11.99, 35.88], [4.99, 12.24, 35.67], [10.05, 2.81, 34.86], [1.47, 1.11, 33.41], [1.15, 12.42, 32.5], [4.43, 12.63, 32.4], [10.41, 2.55, 32.13], [10.08, 0.08, 31.37], [1.51, 12.12, 29.82], [3.88, 12.96, 28.92], [9.87, 3.22, 28.69], [10.5, 13.72, 28.58], [2.05, 0.84, 27.88], [9.52, 11.52, 50.48], [9.19, 9.01, 50.05], [1.7, 9.23, 49.91], [7.63, 12.98, 49.56], [7.26, 10.49, 48.69], [9.55, 8.74, 47.37], [1.11, 9.68, 46.59], [1.69, 6.47, 46.32], [7.68, 10.17, 46.08], [10.04, 11.12, 45.32], [1.46, 9.41, 43.87], [1.13, 6.9, 43.06], [7.11, 10.61, 42.85], [10.39, 10.86, 42.65], [10.05, 8.35, 41.84], [1.47, 6.65, 40.38], [6.54, 11.05, 39.57], [9.81, 11.3, 39.37], [10.39, 8.09, 39.16], [1.94, 9.04, 38.35], [6.88, 10.79, 36.9], [9.24, 11.74, 36.09], [9.82, 8.53, 35.88], [2.28, 8.78, 35.67], [7.35, 13.19, 34.86], [9.58, 11.48, 33.41], [9.27, 9.0, 32.64], [1.74, 9.18, 32.3], [7.71, 12.93, 32.21], [7.31, 10.38, 31.41], [9.58, 8.67, 30.0], [1.09, 9.69, 28.79], [7.09, 13.43, 29.1], [7.57, 10.09, 28.79], [9.78, 11.22, 28.34]], "largest_force_eV_per_A": 0.014}, "notes_on_the_results": {"warnings": ["SrTa₄O₁₁'s bare levels, and so the dipole, are those of its partly filled plane, and may be far from a real surface's. So may the line-up, where the crystals hardly bond."]}, "run_times": ["structure search with the learned potential PET-MAD and D3 (364 atoms): 2,608 s on 16 vCPUs (AMD EPYC).", "r²SCAN+rVV10 potentials and edges of a bulk crystal in our DFT code, 2 runs (5 to 32 atoms): 4 to 9 s each on 16 vCPUs (AMD EPYC).", "HSE06 band edges of a bulk crystal in our DFT code (32 atoms): 24 s on 60 vCPUs (AMD EPYC).", "HSE06 band edges of a bulk crystal in our DFT code (5 atoms): 6 s on 16 vCPUs (AMD EPYC).", "r²SCAN+rVV10 relaxation of a slab in our DFT code, 2 runs (364 atoms): 1,682 to 2,672 s each on 60 vCPUs (AMD EPYC).", "r²SCAN+rVV10 single point of a slab in our DFT code, 2 runs (364 atoms): 473 to 598 s each on 60 vCPUs (AMD EPYC).", "r²SCAN+rVV10 relaxation of a slab in our DFT code, 3 runs (140 to 224 atoms): 359 to 850 s each on 16 vCPUs (AMD EPYC, Intel Xeon).", "r²SCAN+rVV10 single point of a slab in our DFT code, 3 runs (140 to 224 atoms): 129 to 405 s each on 16 vCPUs (AMD EPYC, Intel Xeon).", "r²SCAN+rVV10 relaxation of a slab in our DFT code, with no result as it stopped with an error, 4 runs: 510 to 1,125 s each on 16 vCPUs (AMD EPYC, Intel Xeon).", "r²SCAN+rVV10 single point of a slab in our DFT code, with no result as it stopped with an error, 4 runs: 427 to 1,003 s each on 16 vCPUs (AMD EPYC, Intel Xeon)."]}